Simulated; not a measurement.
{"formula": "Fr2KYBr6", "space_group": "Fm-3m", "property": "orbital make-up of the electronic states", "method": {"name": "r²SCAN+rVV10, with Löwdin's projections of the states", "program": "our DFT code", "known_error": "In our tests on 61 crystals, our DFT code and VASP agreed within 0.05 eV on a centre and 1 point on a share nine times in ten, but another choice of orbitals often changes a share by 10 to 60% of itself, and typically moves a centre by 0.1 eV, or by 0.3 for an early metal's d and 0.7 for a metal's p."}, "notes": ["Our DFT code projects the states on free atoms' orbitals, made orthogonal by Löwdin's method, and our own script averages over energy, so counts and shares are approximate.", "A shell's centre is the mean energy of the middle 80% of its filled states, over all its element's atoms, and its marks are the means around their 10% and 90% points. Its count includes its share of the bonds, so a formally empty shell has one too.", "Energies are from the valence-band top, and states are counted down to −17 eV. A shell may have gaps between its marks, so its centre is a mean and needn't be a level. Weight in a distant band can pull a mark far out, and the centre too.", "The shares of the highest filled and the lowest empty state are means over any states that are degenerate with them. Those within 0.3 eV can differ, since a flatter band nearby can outweigh that state.", "The rest of the states lies in shells that aren't named, such as most elements' outer s, or in no orbital, as between the atoms. At the lowest empty state it is so large that the named shells are a poor description. Most metals' empty p shells aren't projected on, so their neighbours' counts and shares take in part of that weight.", "The d shell of Y is wide enough to take in part of the neighbours' states, so its weight in the filled states can be too high.", "These states are calculated without spin–orbit coupling, which would split Br 4p.", "The remaining notes are on the crystal's structure and ground state.", "Nearly all the compounds of Fr from which the hull is built are copies of like elements' compounds, so a missing competing phase is likelier than usual.", "The gap of a halide in r²SCAN+rVV10 is typically 25 to 35% too narrow, by our tests."], "values": {"filled_shells": {"K 3p": {"electrons_per_atom": 6.0, "centre_eV": -11.43, "lower_mark_eV": -11.8, "upper_mark_eV": -11.4}, "Y 4d": {"electrons_per_atom": 1.7, "centre_eV": null, "lower_mark_eV": null, "upper_mark_eV": -1.3}, "Br 4p": {"electrons_per_atom": 5.6, "centre_eV": -0.95, "lower_mark_eV": -1.8, "upper_mark_eV": -0.2}}, "shares_within_0.3_eV_of_the_valence_band_top_percent": {"Br 4p": 99, "the rest": 1}, "shares_within_0.3_eV_of_the_conduction_band_bottom_percent": {"Y 4d": 76, "Br 4p": 9, "the rest": 15}, "shares_of_the_highest_filled_state_percent": {"Br 4p": 100}, "shares_of_the_lowest_empty_state_percent": {"the rest": 100}}, "structure": {"cell": {"a": 11.661}, "sites": [["Fr", "8c", 0.25, 0.25, 0.25], ["K", "4a", 0, 0, 0], ["Y", "4b", 0.5, 0.5, 0.5], ["Br", "24e", 0.2627, 0, 0]], "relaxed_in": "r²SCAN+rVV10", "starting_structure": "a guess, made by putting other elements into another crystal's structure, with its cell estimated from like compounds, by learned potentials and a fit to DFT's volumes"}, "ground_state": {"method": "r²SCAN+rVV10", "program": "our DFT code", "energy_above_hull_meV_per_atom": 4, "magnetic_order": "none"}, "notes_on_the_results": {"notes": ["Part of Y 4d lies far down, among the s bands, which pull its lower mark down to −12.9 eV, and can pull its centre too, which comes out at −2.65 eV, so neither is given as a value.", "The highest energy at which K 3p holds most of the states is −11.41 eV, and the next band begins 5.80 eV above that."]}, "run_times": {"this_property": ["Our DFT code, r²SCAN+rVV10 single point with density of states (10 atoms, 4×4×4 k-mesh, 9×9×9 k-mesh for the density of states): 22 s on 16 vCPUs (Intel Xeon)."]}}